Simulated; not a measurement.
{"film": "amorphous In–Ga–Zn oxide (In:Ga:Zn = 2:2:1)", "defect": "one F in place of an O", "series": "F atoms in place of O in amorphous In–Ga–Zn oxide (In:Ga:Zn = 2:2:1), from site to site", "method": "Plane-wave PAW DFT in our DFT code, at the one k-point (¼, ¼, ¼) and at the film's own fixed lattice. r²SCAN found the structures, with the middle of a smooth cutoff at 330 eV in the searches and then at 540 eV. HSE06, DD-PBE0 and HISS are single points at those structures, at 510 eV. DD-PBE0 has 1/ε∞ = 0.278 of exact exchange, by the film's calculated ε∞, and HISS is a double range-separated hybrid. An even number of electrons was relaxed without spin, and then tested for a lower magnetic state in r²SCAN, but not in the hybrids. \"HSE06, relaxed\" is no single point, but has each structure converged again in HSE06. At each charge DFT relaxed starting structures about the site. Where a first round of those gave a form of the wanted sort, with an even number of electrons, a learned potential proposed more. The lowest form of that sort was taken, which needn't be the lowest in the cell. Where hops were searched, it then settled, step by step, into any lower minimum that it reaches with its charge kept, either over less than 0.2 eV or, if that minimum is no hop away, by a way no higher than its lowest hop. The film wasn't annealed about it. At +1 it's the ion F⁻ at the chosen O's site, or within 2.5 Å of it. At −1, r²SCAN searched for a form that traps two further electrons on metals, of which one lies within 4.2 Å of that site or of the ion. Where there is none, or the level (+1/−1) lies over the conduction edge, it's a shallow donor as far as this search shows, and any such trap is at most metastable. Its starts had the ion at or beside its site, so that form and level are for an ion that has had no time to diffuse away. Parting into a neutral vacancy and a distant ion is often lower, and is estimated apart, where both were calculated. That adds the vacancy's formation energy to that of the added ion that is its cell's lowest in r²SCAN, with no interaction or barrier. Charge 0 wasn't searched, since all three traps of one electron that we tested gave it to the band in a larger cell. A hop moves the defect by over 1.5 Å, or changes which anions are bonded to each other. It keeps its charge all the way, and in r²SCAN has a barrier back of at least 0.15 eV. Ways on which the charge leaves for a band weren't aimed at, and don't count. A move of under 2.5 Å counts only if the ion both loses a metal and gains one. Changing places with an O was hardly searched. A hop may only cross the void that it's in, and leaving that can take several times as much, so the lowest doesn't show how mobile it is. Its hops were aimed at places between the film's atoms. Most leave its own site vacant, though an O may move in. Those by way of a second vacancy, which may be far lower, weren't searched. A hop's barrier is r²SCAN's highest saddle over the start, with no zero-point energy or correction for images. Where it has several, those within 0.1 eV of that one were tested too, and some lower ones, as where its prefactor is large. Its rate adds the waiting time over any of them that lengthens the wait by a quarter or more in some method. An untested one may still be the slowest. A rate is along that one way, and counts no time in any minimum but the start. A hop's end may fall further. A single hop may be undone, so these aren't the activation energies of diffusion. Climbing-image nudged elastic bands (NEBs) ran towards the likeliest neighbouring minima. A saddle was sought at each hump, and any that converged was relaxed down both sides, until saddles, or NEBs with no hump, joined the two ends, or a few rounds had run. The lowest hops found are given, with each sort of end in turn. Rates are from harmonic transition-state theory with quantum modes and no thermal expansion, times Skodje and Truhlar's tunnelling factor for a parabolic barrier. A prefactor is one saddle's rate divided by exp(−barrier/kT), so it includes the zero-point energy, which the barrier leaves out. Every method's rate has r²SCAN's prefactor, in which any other mode within 15 cm⁻¹ of zero counts as 15. The modes are the whole cell's, at the lower cutoff. Structures and charges are r²SCAN's. A way that was still unjoined after a few rounds of NEBs was dropped, unless those put it under every joined hop, in which case more were run. In, Ga and Zn count as bonded to O, F or N within 2.65, 2.35 and 2.5 Å, and to Cl within 0.35 more. Two anions are bonded within 2.1 Å, or 2.3 with Cl. A metal's count of O leaves out an added O₂. Its bond to O is broken or made if it passes that length by 0.15 Å on both sides.", "film's_making": "The film is modelled by 8 cubic, periodic and stoichiometric cells of 168 atoms, with no surface and no hydrogen of their own. A learned potential cooled each from a melt, at 10 K/ps from 1,900 to 700 K, at no pressure. r²SCAN relaxed the cells to zero pressure, though a cube keeps a shear stress of about 1 GPa, and aged them: it put a vacancy (neutral, and +2) or a proton at each O, or a hydride beside each metal atom, relaxed, undid that and relaxed again, and kept any form that was over 0.04 eV lower with no O–O or metal–metal bond. A wider search can still find lower ones. A sputtered or ALD film isn't made so, and its structure may differ.", "known_errors": "At 14 sites of seven such defects in two compositions, r²SCAN's search was repeated with about twice the starts and paths. Two, of F and Cl in an O's place, found lower starts and hadn't ended. Of the others' 14 lowest barriers, eight stayed within 0.05 eV, and six fell, by 3 to 23%, so a lower hop is often missed. Converged again in cells four times as large, in r²SCAN at the lower cutoff, 13 barriers moved by 0.06 eV (root mean square; 4% of their mean), and one of them by about 20%. Another, which moves 26 atoms, didn't converge there. At the same structures, 94 r²SCAN barriers, none of them O₂'s, differed in VASP by 0.05 eV (root mean square; 4% of their mean), and the oxide ion's by 9%. Against the RPA at the same structures, 131 barriers of F, Cl, N₂ and the oxide ion differed by 8% in r²SCAN, 4% in HSE06, 5% in DD-PBE0 and 14% in HISS (root mean squares, over their mean of 1.3 eV). These defects' prefactors weren't tested, and nor was the harmonic approximation.", "lab_check": "We know of no measured barrier or rate that is surely this defect's, so these values are unchecked.", "cell": {"atoms": "In28 Ga28 Zn14 O98", "side_Å": 12.9, "film's_density_g/cm³": 5.88}, "site": "cell 2, site 108 (In3), an O that was chosen at random, apart from its cell's others", "charges": [{"charge": "+1", "start": {"it_is": "a fluoride ion", "its_anions": [{"atom": "F", "its_metals_(and_how_many_O_each_has)": "In at 2.15 Å (4 O), In at 2.23 Å (5 O), In at 2.28 Å (5 O)", "Bader_charge_e": -0.8}]}, "search": "18 relaxations at neighbouring places, 14 NEBs and 9 saddles, some of which may be the same", "hops": [{"hop": "F moves to another place", "its_move_Å": 3.19, "its_metals": {"kept": "In", "lost": "In2", "gained": "InGa"}, "from_its_site_at_the_start_and_the_end_Å": [0.2, 3.3], "an_O_ends_within_1_Å_of_where_it_was": false, "saddles_on_the_way": 1, "film's_change": {"furthest_move": "F by 3.19 Å", "move_over_0.5_Å": "1 F"}, "saddle": {"its_unstable_mode_moves_most": "F", "its_anions": [{"atom": "F", "its_metals_(and_how_many_O_each_has)": "Ga at 2.09 Å (4 O), In at 2.15 Å (5 O), In at 2.61 Å (4 O)", "Bader_charge_e": -0.8}], "atoms_within_3.5_Å_of_the_moving_F_xyz": "F 0.00 0.00 0.00; Ga -1.56 -1.08 -0.85; In 1.50 -0.66 -1.40; O -2.41 0.42 -0.27; O -0.38 -1.16 -2.26; O 2.56 0.34 0.33; In -1.38 2.16 -0.51; O 0.83 2.27 1.76; O -1.78 -2.62 0.30; In 2.39 -1.24 1.87; O 1.39 -2.89 -1.11; O 0.84 -0.66 3.24; Ga 2.59 2.15 0.96", "imaginary_wavenumber_cm⁻¹": 119}, "end": {"it_is": "a fluoride ion", "its_anions": [{"atom": "F", "its_metals_(and_how_many_O_each_has)": "Ga at 2.17 Å (4 O), In at 2.20 Å (5 O), In at 2.33 Å (5 O)", "Bader_charge_e": -0.8}]}, "end_over_the_start_eV": {"r²SCAN": 1.51, "HSE06": 1.55, "DD-PBE0": 1.57, "HISS": 1.68, "HSE06, relaxed": 1.53}, "barrier_eV": {"r²SCAN": 1.95, "HSE06": 1.99, "DD-PBE0": 2.02, "HISS": 2.15, "HSE06, relaxed": 1.98}, "barrier's_range_across_methods": {"eV": 0.19, "percent_of_their_mean": 10}, "zero-point_change_eV": -0.01, "rates": {"100 °C": {"prefactor_THz": 15.0, "log10_of_the_rate_per_second": {"r²SCAN": -13.2, "HSE06": -13.7, "DD-PBE0": -14.1, "HISS": -15.9, "HSE06, relaxed": -13.6}, "range_in_decades": 2.6}, "250 °C": {"prefactor_THz": 15.0, "log10_of_the_rate_per_second": {"r²SCAN": -5.7, "HSE06": -6.0, "DD-PBE0": -6.3, "HISS": -7.5, "HSE06, relaxed": -6.0}, "range_in_decades": 1.9}, "400 °C": {"prefactor_THz": 15.0, "log10_of_the_rate_per_second": {"r²SCAN": -1.5, "HSE06": -1.7, "DD-PBE0": -1.9, "HISS": -2.9, "HSE06, relaxed": -1.7}, "range_in_decades": 1.5}}}], "barriers_of_the_other_hops_that_were_found,_in_r²SCAN_at_the_lower_cutoff_eV": [2.14, 2.71]}], "note_on_the_runs": "A run of rough relaxations has up to four, with the time of all and the steps of the longest.", "run_times": ["rough r²SCAN relaxations of a search, in our DFT code, 5 runs (168 atoms): 947 to 1,875 s each on 4 vCPUs (Intel Xeon).", "rough r²SCAN bands, with their saddles and descents, in our DFT code, 14 runs (168 atoms): 430 to 6,521 s each on 4 vCPUs (AMD EPYC, AMD EPYC 9755, Intel Xeon).", "r²SCAN saddle search and single point, in our DFT code (168 atoms): 377 s on 8 vCPUs (AMD EPYC 9755).", "single points in HSE06, DD-PBE0, HISS, with the search for lower states, in our DFT code, 2 runs (168 atoms): 41 to 43 s each on one H100.", "HSE06 saddle search and single point, in our DFT code (168 atoms): 30 s on one H100.", "r²SCAN relaxation and single point, in our DFT code (168 atoms): 212 s on 8 vCPUs (AMD EPYC 9755).", "HSE06 relaxation and single point, in our DFT code (168 atoms): 24 s on one H100.", "the whole cell's rough r²SCAN force constants, by finite differences, in our DFT code, 2 runs (168 atoms): 227 to 232 s each on one H100."]}